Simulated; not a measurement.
{"material": "Fd-3m HfW₂(110) on Cc Cu₂SiSe₃(010)", "family": "metals on semiconductors and insulators", "design": {"substrate": "Cu2SiSe3", "film": "HfW2", "fit": 1}, "method": "One abrupt interface between two stoichiometric slabs in vacuum, at 0 K, with the film strained to the substrate. Indices are on the axes of each space group's standard setting. Each crystal was relaxed beforehand in r²SCAN+rVV10 in VASP. The learned potential PET-MAD ranked its faces and endings, and with D3 chose the arrangement, and but for magnetic metals and some other magnets set the film's thinning and inner displacements and each slab's far face, which DFT holds as they are. r²SCAN+rVV10 in our DFT code (PAW, 480 eV, dipole correction) relaxed up to 6 Å on each side of the interface, and the same atoms of each slab alone, for up to three pairs of endings. The values are those of the pair with the highest work of separation less the cost of its two cuts, which is the potential's less what the bare slabs gain in DFT. Band edges are those of the unstrained bulk crystals in HSE06, plus any spin–orbit shift from r²SCAN in VASP, lined up by the atoms' potentials in each slab's middle, and followed to the interface along any field there.", "check_against_measurements": {"summary": "The barriers were compared with published measurements on 249 pairs, whatever face was measured and with a pair's two barriers related by its measured gap, and were 0.45 eV off for electrons and 0.53 for holes (root mean square), with the largest misses on wide gaps. Their differences between two substrates under one metal beat predicting none, though for electrons only narrowly without the gaps of over 5 eV, but those between two metals on one substrate didn't: they were 0.44 eV off against 0.38, though 70% of those measured at 0.2 eV or more had the right sign. The works were compared with those of 62 pairs, mostly from liquid drops on ceramics or glass and then raised by 28% (the median by which the solid metals' calculated surface energies exceed their liquids' measured surface tensions), and were 0.76 J/m² too high on average, most of all on nitrides, SiC and diamond, and their differences were worse than predicting none (1.04 against 0.54 J/m²). The dipole is unchecked. Where two metals' barriers were calculated to differ by 0.65 eV or more, the measured difference was typically a third of that, so a ranking of metals is the calculation's, and may not hold in real contacts. The 25 electron barriers that were calculated at 0.6 eV or less, with 1.5 eV or more for holes, were 0.5 eV too low on average. About a fifth of the library was added after this comparison: most of its magnets, ordered alloys and semimetals, every crystal of over 24 atoms, and those with Pr, Nd or a noble gas. Eleven electron barriers with those metals, seven of them Cr's, were then 0.77 eV off, or 0.43 without Cr on BN, which was 2.2 eV too low. Three more were stopped unfinished.", "properties": {"electron barrier": {"bar": "missed, with an error in a change of substrate of 0.63 eV, against a bar of 0.40 and 1.31 for predicting no change", "least_change_taken_as_resolved": "0.65 eV"}, "hole barrier": {"bar": "missed, with an error in a change of substrate of 0.80 eV, against a bar of 0.40 and 1.71 for predicting no change", "least_change_taken_as_resolved": "0.8 eV"}}, "failed": {"a barrier's change between two metals on one substrate": "an error of 0.44 eV, against a bar of 0.40 and 0.38 for predicting no change", "work of separation": "an error in a change of 1.04 J/m², against a bar of 0.45 and 0.54 for predicting no change"}}, "known_limit": "Against measurements of liquid metals on crystals with a gap, this method's works of separation did worse than predicting no change. They are those of ideal, clean faces, and can be many times the measured ones, above all on diamond, SiC and nitrides. Our DFT code often warns that a k-mesh, which is shifted off Γ, lacks the crystal's symmetry. For 107 bulk crystals with that warning, the HSE06 gaps were within 0.1 eV of VASP's. Its effect on the slabs is untested.", "warnings": ["Nothing tests how far the two crystals would react in time, or whether this interface could be grown. Other faces, endings or oxygen contents can give very different values."], "caution": "Some of these results are doubtful; see the notes after them.", "substrate": {"formula": "Cu2SiSe3", "space_group": "Cc", "lattice_lengths_A": [6.653, 11.686, 6.659], "face": "(010)", "cells_in_the_ending": 1, "outer_planes_before_relaxing": "CuSiSe₂, Cu₂Se₂ at 2.0 Å", "on_the_relaxed_bare_face": "each element's outermost atom lies at a depth of 0.0 Å for Se, 1.0 Å for Cu and 1.0 Å for Si", "hse06_gap_eV": 1.41, "r2scan_rvv10_gap_without_spin_orbit_coupling_eV": 0.71, "spin_orbit_coupling_included": true, "bare_ionisation_energy_eV": 5.6, "bare_electron_affinity_eV": 4.19}, "film": {"formula": "HfW2", "space_group": "Fd-3m", "lattice_lengths_A": [7.558, 7.558, 7.558], "face": "(110)", "cells_in_the_ending": 1, "outer_planes_before_relaxing": "W, Hf₂W₂ at 1.3 Å, W₂ at 2.7 Å (the cut goes through a plane of W₂, and leaves it partly filled, with W)", "on_the_relaxed_bare_face": "each element's outermost atom lies at a depth of 0.0 Å for W and 1.2 Å for Hf", "note": "The lattice lengths are the unstrained crystal's, and the bare levels the strained film's.", "bare_work_function_eV": 4.12}, "fit": "2 cells of HfW₂(110) on 2 of Cu₂SiSe₃(010), with [001] along [101], in 84.1 Å² and 156 atoms; the film is strained by +3.0% and +1.1% in the plane and −1.3% along its normal", "values": {"electron_barrier_eV": 0.49, "hole_barrier_eV": 0.92, "work_of_separation_J_per_m2": 3.38, "shortest_distance_across_A": 2.43, "interface_dipole_eV": -0.55}, "standard_errors": {"work_of_separation_J_per_m2": 0.09, "electron_barrier_eV": 0.1, "hole_barrier_eV": 0.1, "interface_dipole_eV": 0.08, "shortest_distance_across_A": 0.02}, "definitions": {"electron_barrier_eV": "The substrate's conduction edge less the Fermi level.", "hole_barrier_eV": "The Fermi level less the substrate's valence edge.", "work_of_separation_J_per_m2": "The energy to part the interface into two relaxed slabs, with the film still strained.", "shortest_distance_across_A": "The shortest distance between an atom of the substrate and one of the film.", "interface_dipole_eV": "How far joining raises the film's levels against the substrate's, from where a common vacuum level puts them.", "standard_errors": "Rough allowances for tied endings, a field in a slab, charge in r²SCAN's bands or a semimetal's gap on the k-mesh. They aren't statistical, and leave out the method's own error."}, "search": ["the learned potential PET-MAD, with D3's dispersion, relaxed 32 placings of 3 pairs of endings, and has a work of separation of 3.43 J/m² for this one", "Cu₂SiSe₃ ends, before relaxing and in one cell of its face, in CuSiSe₂, Cu₂Se₂ at 2.0 Å", "HfW₂ ends, before relaxing and in one cell of its face, in W, Hf₂W₂ at 1.3 Å, W₂ at 2.7 Å (the cut goes through a plane of W₂, and leaves it partly filled, with W)"], "other_endings": ["in the same DFT with HfW₂ ending in Hf₂W₂, W₂ at 1.3 Å, Hf₂W₂ at 2.7 Å, which ranks 0.08 J/m² behind: electron barrier 0.45 eV, hole barrier 0.96 eV, dipole −0.53 eV and work of separation 3.32 J/m², with a bare work function of 4.10 eV for HfW₂ and W–Si nearest across (its joined cell's furthest atom, of Si, moved 1.39 Å; less sure, for a rearranged joined cell and the start of a reaction or of mixing)", "in the same DFT with HfW₂ ending in W₂, Hf₂W₂ at 1.3 Å, W₂ at 2.7 Å, which ranks 0.21 J/m² behind: electron barrier 0.28 eV, hole barrier 1.13 eV, dipole −0.72 eV and work of separation 3.20 J/m², with a bare work function of 3.75 eV for HfW₂ and W–Se nearest across (its joined cell's furthest atom, of Si, moved 2.22 Å; less sure, for a rearranged joined cell and the start of a reaction or of mixing)", "another pair of endings ties with the first, in this ranking or in the potential's alone, so its values could have come first"], "bonding": "shortest distance across 2.43 Å (W–Se, the film's atom first); contacts within 1.17 times their covalent radii and 0.7 Å of both atoms' shortest: W–Se 9.5 per nm² at 2.43–2.73 Å, W–Si 8.3 per nm² at 2.51–2.79 Å, W–Cu 10.7 per nm² at 2.55–3.12 Å, Hf–Si 3.6 per nm² at 2.65–3.11 Å, Hf–Se 7.1 per nm² at 2.66–3.13 Å, Hf–Cu 4.8 per nm² at 2.67–3.16 Å", "structure": {"cell_A": [[-4.545, 6.317, 0.0], [-8.761, -6.317, 0.0], [0.0, 0.0, 50.4]], "symbols": "Se Se Si Cu Se Cu Cu Se Cu Si Se Se Se Se Si Cu Se Cu Cu Se Cu Si Se Se Se Se Si Cu Se Cu Cu Se Cu Si Se Se Se Se Si Cu Se Cu Cu Se Cu Si Se Se Se Se Si Cu Se Cu Cu Se Cu Si Se Se Se Se Si Cu Se Cu Cu Se Cu Si Se Se Se Se Si Cu Se Cu Cu Se Cu Si Se Se Se Se Si Cu Se Cu Cu Se Cu Si Se Se W Hf Hf W W W W Hf Hf W W W W Hf Hf W W W W Hf Hf W W W W Hf Hf W W W W Hf Hf W W W W Hf Hf W W W W Hf Hf W W W W Hf Hf W W W W Hf Hf W W W", "substrate_atoms": 96, "positions_from_the_learned_potential_A": [[-10.94, -0.91, 7.51], [-8.69, -3.88, 7.67], [-10.57, -2.92, 8.37], [-12.74, 0.26, 8.52], [-3.25, 2.3, 9.66], [-10.05, -0.16, 9.61], [-5.55, 3.07, 9.76], [-7.69, -0.82, 9.88], [-2.29, 3.16, 11.67], [-4.44, 6.16, 11.7], [-11.03, -0.76, 11.73], [-8.75, -4.07, 11.78], [-7.71, -0.91, 13.62], [-3.3, 2.39, 13.69], [-5.47, 3.01, 13.69], [-9.98, -0.0, 13.72], [-8.72, -3.96, 15.53], [-13.25, -0.02, 15.57], [-10.98, -3.18, 15.68], [-10.99, -0.8, 15.72], [-5.6, 3.16, 17.53], [-9.85, -0.15, 17.56], [-7.68, -0.77, 17.56], [-3.33, 2.25, 17.63], [-11.03, -0.91, 19.47], [-8.74, -3.93, 19.54], [-10.91, -3.31, 19.54], [-4.54, 6.31, 19.56], [-3.29, 2.36, 21.38], [-9.92, -0.02, 21.41], [-5.54, 3.14, 21.53], [-7.67, -0.8, 21.56], [-2.27, 3.16, 23.37], [-13.18, -0.15, 23.4], [-11.01, -0.77, 23.4], [-8.76, -4.07, 23.47], [-7.7, -0.95, 25.3], [-3.39, 2.3, 25.27], [-5.49, 3.07, 25.35], [-9.91, 0.08, 25.32], [-8.71, -4.01, 27.22], [-13.1, -0.14, 27.38], [-10.89, -3.13, 26.97], [-10.87, -0.84, 27.3], [-5.8, 2.59, 29.27], [-10.16, -0.67, 29.51], [-7.02, -0.51, 29.25], [-2.51, 2.46, 29.28], [-4.29, -0.91, 7.51], [-6.58, 2.44, 7.67], [-8.46, 3.4, 8.37], [-6.09, 0.26, 8.52], [-9.91, 2.3, 9.66], [-3.4, -0.16, 9.61], [-7.66, -3.24, 9.76], [-5.58, 5.5, 9.88], [-4.4, -3.16, 11.67], [-6.55, -0.16, 11.7], [-4.37, -0.76, 11.73], [-6.65, 2.24, 11.78], [-5.6, 5.4, 13.62], [-9.96, 2.39, 13.69], [-7.58, -3.31, 13.69], [-3.33, -0.0, 13.72], [-6.61, 2.36, 15.53], [-6.6, -0.02, 15.57], [-8.87, 3.14, 15.68], [-4.34, -0.8, 15.72], [-7.71, -3.16, 17.53], [-3.2, -0.15, 17.56], [-5.58, 5.54, 17.56], [-9.98, 2.25, 17.63], [-4.38, -0.91, 19.47], [-6.63, 2.39, 19.54], [-8.8, 3.01, 19.54], [-6.65, -0.0, 19.56], [-9.94, 2.36, 21.38], [-3.27, -0.02, 21.41], [-7.65, -3.18, 21.53], [-5.56, 5.52, 21.56], [-8.93, 3.16, 23.37], [-6.53, -0.15, 23.4], [-4.36, -0.77, 23.4], [-6.65, 2.25, 23.47], [-5.62, 5.44, 25.34], [-5.37, -3.87, 25.41], [-7.57, -3.36, 25.4], [-3.51, -0.07, 25.52], [-6.65, 2.25, 27.12], [-6.14, -0.09, 26.84], [-8.85, 3.16, 27.48], [-4.11, -0.79, 27.68], [-8.27, -3.46, 30.02], [-4.06, -0.22, 30.14], [-1.4, -0.81, 29.06], [-5.99, -3.69, 29.13], [-4.06, 4.69, 42.89], [-1.15, 0.67, 41.71], [-11.12, 0.66, 41.72], [-10.56, -2.4, 41.8], [-4.02, 2.31, 41.8], [-8.35, -3.2, 40.65], [-4.06, 4.71, 40.45], [-10.03, -0.86, 39.21], [-2.35, 2.33, 39.25], [-1.76, -0.81, 39.2], [-8.31, -5.54, 39.2], [-4.06, 4.71, 37.85], [-8.36, -3.19, 37.88], [-1.21, 0.75, 36.57], [-11.19, 0.75, 36.57], [-10.58, -2.41, 36.57], [-4.01, 2.33, 36.57], [-8.35, -3.2, 35.26], [-4.05, 4.69, 35.23], [-10.05, -0.83, 33.92], [-2.35, 2.32, 33.9], [-1.74, -0.83, 33.9], [-8.32, -5.57, 33.92], [-4.04, 4.71, 32.56], [-8.34, -3.22, 32.6], [-1.26, 0.74, 31.29], [-11.23, 0.77, 31.41], [-10.47, -2.47, 31.32], [-4.06, 2.28, 31.27], [-3.8, 4.74, 29.99], [-8.44, 1.54, 42.89], [-5.53, -2.49, 41.71], [-6.74, 3.82, 41.72], [-6.18, 0.76, 41.8], [-8.41, -0.85, 41.8], [-3.97, -0.04, 40.65], [-8.44, 1.55, 40.45], [-5.65, 2.3, 39.21], [-6.73, -0.83, 39.25], [-6.14, -3.97, 39.2], [-3.93, -2.38, 39.2], [-8.44, 1.55, 37.85], [-3.98, -0.03, 37.88], [-5.59, -2.41, 36.57], [-6.81, 3.91, 36.57], [-6.2, 0.75, 36.57], [-8.39, -0.83, 36.57], [-3.97, -0.04, 35.25], [-8.43, 1.54, 35.23], [-5.67, 2.34, 33.9], [-6.73, -0.81, 33.92], [-6.12, -3.97, 33.92], [-3.93, -2.4, 33.92], [-8.46, 1.57, 32.55], [-3.96, -0.04, 32.63], [-5.6, -2.33, 31.35], [-6.82, 3.92, 31.35], [-6.17, 0.79, 31.28], [-8.39, -0.91, 31.37], [-8.58, 1.39, 30.01]], "relaxed_positions_A": [[-10.94, -0.91, 7.51], [-8.69, -3.88, 7.67], [-10.57, -2.92, 8.37], [-12.74, 0.26, 8.52], [-3.25, 2.3, 9.66], [-10.05, -0.16, 9.61], [-5.55, 3.07, 9.76], [-7.69, -0.82, 9.88], [-2.29, 3.16, 11.67], [-4.44, 6.16, 11.7], [-11.03, -0.76, 11.73], [-8.75, -4.07, 11.78], [-7.71, -0.91, 13.62], [-3.3, 2.39, 13.69], [-5.47, 3.01, 13.69], [-9.98, -0.0, 13.72], [-8.72, -3.96, 15.53], [-13.25, -0.02, 15.57], [-10.98, -3.18, 15.68], [-10.99, -0.8, 15.72], [-5.6, 3.16, 17.53], [-9.85, -0.15, 17.56], [-7.68, -0.77, 17.56], [-3.33, 2.25, 17.63], [-11.03, -0.91, 19.47], [-8.74, -3.93, 19.54], [-10.91, -3.31, 19.54], [-4.54, 6.31, 19.56], [-3.29, 2.36, 21.38], [-9.92, -0.02, 21.41], [-5.54, 3.14, 21.53], [-7.67, -0.8, 21.56], [-2.27, 3.16, 23.37], [-13.18, -0.15, 23.4], [-11.01, -0.77, 23.4], [-8.76, -4.07, 23.47], [-7.69, -0.94, 25.31], [-3.37, 2.3, 25.29], [-5.49, 3.05, 25.36], [-9.89, 0.09, 25.3], [-8.7, -3.97, 27.23], [-13.1, -0.09, 27.43], [-10.89, -3.08, 26.99], [-10.85, -0.78, 27.34], [-5.79, 2.58, 29.33], [-10.2, -0.7, 29.56], [-7.05, -0.55, 29.26], [-2.53, 2.45, 29.28], [-4.29, -0.91, 7.51], [-6.58, 2.44, 7.67], [-8.46, 3.4, 8.37], [-6.09, 0.26, 8.52], [-9.91, 2.3, 9.66], [-3.4, -0.16, 9.61], [-7.66, -3.24, 9.76], [-5.58, 5.5, 9.88], [-4.4, -3.16, 11.67], [-6.55, -0.16, 11.7], [-4.37, -0.76, 11.73], [-6.65, 2.24, 11.78], [-5.6, 5.4, 13.62], [-9.96, 2.39, 13.69], [-7.58, -3.31, 13.69], [-3.33, -0.0, 13.72], [-6.61, 2.36, 15.53], [-6.6, -0.02, 15.57], [-8.87, 3.14, 15.68], [-4.34, -0.8, 15.72], [-7.71, -3.16, 17.53], [-3.2, -0.15, 17.56], [-5.58, 5.54, 17.56], [-9.98, 2.25, 17.63], [-4.38, -0.91, 19.47], [-6.63, 2.39, 19.54], [-8.8, 3.01, 19.54], [-6.65, -0.0, 19.56], [-9.94, 2.36, 21.38], [-3.27, -0.02, 21.41], [-7.65, -3.18, 21.53], [-5.56, 5.52, 21.56], [-8.93, 3.16, 23.37], [-6.53, -0.15, 23.4], [-4.36, -0.77, 23.4], [-6.65, 2.25, 23.47], [-5.59, 5.43, 25.35], [-5.37, -3.87, 25.41], [-7.57, -3.36, 25.4], [-3.41, -0.08, 25.49], [-6.67, 2.28, 27.15], [-6.21, -0.07, 26.91], [-8.87, 3.2, 27.5], [-4.13, -0.75, 27.65], [-8.23, -3.51, 30.13], [-4.09, -0.21, 30.16], [-1.41, -0.86, 29.08], [-5.98, -3.73, 29.18], [-4.05, 4.71, 42.92], [-1.15, 0.69, 41.74], [-11.12, 0.68, 41.75], [-10.56, -2.38, 41.83], [-4.02, 2.33, 41.83], [-8.35, -3.18, 40.68], [-4.05, 4.73, 40.49], [-10.03, -0.84, 39.24], [-2.35, 2.35, 39.28], [-1.76, -0.8, 39.23], [-8.31, -5.52, 39.23], [-4.06, 4.72, 37.88], [-8.35, -3.17, 37.91], [-1.21, 0.77, 36.6], [-11.19, 0.77, 36.6], [-10.58, -2.39, 36.6], [-4.01, 2.35, 36.6], [-8.35, -3.18, 35.3], [-4.05, 4.7, 35.27], [-10.04, -0.83, 33.96], [-2.36, 2.35, 33.95], [-1.73, -0.83, 33.95], [-8.31, -5.57, 33.97], [-4.05, 4.68, 32.59], [-8.34, -3.19, 32.66], [-1.23, 0.75, 31.37], [-11.24, 0.78, 31.49], [-10.49, -2.51, 31.34], [-4.04, 2.28, 31.32], [-3.84, 4.73, 30.02], [-8.43, 1.55, 42.92], [-5.53, -2.47, 41.74], [-6.74, 3.84, 41.75], [-6.18, 0.78, 41.83], [-8.4, -0.83, 41.83], [-3.97, -0.02, 40.68], [-8.43, 1.57, 40.49], [-5.65, 2.32, 39.24], [-6.73, -0.81, 39.28], [-6.14, -3.95, 39.23], [-3.93, -2.36, 39.23], [-8.44, 1.57, 37.88], [-3.97, -0.01, 37.91], [-5.59, -2.39, 36.6], [-6.81, 3.93, 36.6], [-6.2, 0.77, 36.6], [-8.39, -0.81, 36.6], [-3.97, -0.02, 35.29], [-8.43, 1.56, 35.27], [-5.66, 2.33, 33.95], [-6.74, -0.78, 33.95], [-6.12, -3.97, 33.97], [-3.93, -2.38, 33.97], [-8.45, 1.56, 32.6], [-3.98, -0.02, 32.66], [-5.59, -2.31, 31.4], [-6.82, 3.9, 31.41], [-6.17, 0.8, 31.33], [-8.42, -0.89, 31.37], [-8.5, 1.44, 30.06]], "largest_force_eV_per_A": 0.061}, "notes_on_the_results": {"warnings": ["The joined cell has rearranged, moving an atom of Si in Cu₂SiSe₃ by 1.3 Å, and another search could end elsewhere.", "The crystals have begun to react or mix, and the values include that. These atoms have lost at least half of their shortest bonds to their own crystal, and are bonded to the other: 2 Si of Cu₂SiSe₃ (from Se to W), 1 Se of Cu₂SiSe₃ (from Si to W) and 1 Se of Cu₂SiSe₃ (from Cu to W)."]}, "run_times": ["structure search with the learned potential PET-MAD and D3 (156 atoms): 313 s on 16 vCPUs (AMD EPYC).", "r²SCAN+rVV10 potentials and edges of a bulk crystal in our DFT code (12 atoms): 14 s on 16 vCPUs (AMD EPYC).", "HSE06 band edges of a bulk crystal in our DFT code (12 atoms): 31 s on 16 vCPUs (AMD EPYC).", "r²SCAN+rVV10 relaxation of a slab in our DFT code, 7 runs (60 to 156 atoms): 64 to 1,678 s each on 16 vCPUs (AMD EPYC, Intel Xeon).", "r²SCAN+rVV10 single point of a slab in our DFT code, 3 runs (156 atoms): 309 to 711 s each on 60 vCPUs (AMD EPYC, Intel Xeon).", "r²SCAN+rVV10 single point of a slab in our DFT code, 4 runs (60 to 96 atoms): 111 to 310 s each on 16 vCPUs (Intel Xeon)."]}